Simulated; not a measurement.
{"material": "P6₃/mmc InSe(0001) on Pnma Sr₂Si(100)", "family": "junctions of semiconductors and insulators", "design": {"substrate": "Sr2Si", "film": "InSe", "fit": 1}, "method": "One abrupt interface between two stoichiometric slabs in vacuum, at 0 K, with the film strained to the substrate. Indices are on the axes of each space group's standard setting. Each crystal was relaxed beforehand in r²SCAN+rVV10 in VASP. The learned potential PET-MAD ranked its faces and endings, and with D3 chose the arrangement, and but for magnetic metals and some other magnets set the film's thinning and inner displacements and each slab's far face, which DFT holds as they are. r²SCAN+rVV10 in our DFT code (PAW, 480 eV, dipole correction) relaxed up to 6 Å on each side of the interface, and the same atoms of each slab alone, for up to three pairs of endings. The values are those of the pair with the highest work of separation less the cost of its two cuts, which is the potential's less what the bare slabs gain in DFT. Band edges are those of the unstrained bulk crystals in HSE06, plus any spin–orbit shift from r²SCAN in VASP, lined up by the atoms' potentials in each slab's middle, and followed to the interface along any field there.", "check_against_measurements": {"summary": "The valence offsets were compared with published measurements on 103 pairs, whatever face was measured, and the conduction offsets on 40, many of them derived from measured gaps. They were 0.91 and 0.93 eV off (root mean square). Half of the valence offsets were within 0.38 eV, but 19 missed by over 1 eV, and the worst by 3.9 eV. Sorted afterwards, those with a face that is said to be made neutral by a partly filled plane, or with a warning of a field, did no better than predicting no change, and those with a gap of over 6 eV were about 1.2 eV off. The work and the dipole are unchecked. About a fifth of the library was added after this comparison: most of its magnets, ordered alloys and semimetals, every crystal of over 24 atoms, and those with Pr, Nd or a noble gas.", "properties": {"valence offset": {"bar": "missed, with a mean error in a change of 0.92 eV, against a bar of 0.35 and 1.76 for predicting no change", "least_change_taken_as_resolved": "0.95 eV"}, "conduction offset": {"bar": "missed, with a mean error in a change of 0.70 eV, against a bar of 0.35 and 1.42 for predicting no change", "least_change_taken_as_resolved": "0.95 eV"}}}, "warnings": ["Nothing tests how far the two crystals would react in time, or whether this interface could be grown. Other faces, endings or oxygen contents can give very different values."], "caution": "Some of these results are doubtful; see the notes after them.", "substrate": {"formula": "Sr2Si", "space_group": "Pnma", "lattice_lengths_A": [8.091, 5.12, 9.56], "face": "(100)", "cells_in_the_ending": 1, "outer_planes_before_relaxing": "Sr, Sr at 1.1 Å, Si₂ at 1.9 Å, Sr at 2.7 Å", "on_the_relaxed_bare_face": "each element's outermost atom lies at a depth of 0.0 Å for Sr and 1.2 Å for Si", "hse06_gap_eV": 0.79, "r2scan_rvv10_gap_without_spin_orbit_coupling_eV": 0.59, "spin_orbit_coupling_included": true, "bare_ionisation_energy_eV": 2.44, "bare_electron_affinity_eV": 1.65}, "film": {"formula": "InSe", "space_group": "P6_3/mmc", "lattice_lengths_A": [4.026, 4.026, 16.911], "face": "(0001)", "cells_in_the_ending": 1, "outer_planes_before_relaxing": "Se, In at 1.3 Å", "on_the_relaxed_bare_face": "each element's outermost atom lies at a depth of 0.0 Å for Se and 1.3 Å for In", "note": "The lattice lengths are the unstrained crystal's, and the bare levels the strained film's.", "hse06_gap_eV": 1.12, "r2scan_rvv10_gap_without_spin_orbit_coupling_eV": 0.81, "spin_orbit_coupling_included": true, "bare_ionisation_energy_eV": 5.68, "bare_electron_affinity_eV": 4.56}, "fit": "7 cells of InSe(0001) on 2 of Sr₂Si(100), with [1-540] along [010], in 97.9 Å² and 156 atoms; the film is strained by +3.6% and −3.9% in the plane and +0.0% along its normal", "values": {"valence_offset_eV": -1.31, "conduction_offset_eV": -0.98, "work_of_separation_J_per_m2": 0.58, "shortest_distance_across_A": 3.1, "interface_dipole_eV": 1.93, "alignment": "a broken gap (type III), with the lower conduction edge in InSe and the higher valence edge in Sr₂Si"}, "standard_errors": {"valence_offset_eV": 0.2, "conduction_offset_eV": 0.2, "interface_dipole_eV": 0.2}, "definitions": {"valence_offset_eV": "The film's valence edge less the substrate's.", "conduction_offset_eV": "The film's conduction edge less the substrate's.", "work_of_separation_J_per_m2": "The energy to part the interface into two relaxed slabs, with the film still strained.", "shortest_distance_across_A": "The shortest distance between an atom of the substrate and one of the film.", "interface_dipole_eV": "How far joining raises the film's levels against the substrate's, from where a common vacuum level puts them.", "standard_errors": "Rough allowances for tied endings, a field in a slab, charge in r²SCAN's bands or a semimetal's gap on the k-mesh. They aren't statistical, and leave out the method's own error."}, "search": ["the learned potential PET-MAD, with D3's dispersion, relaxed 32 placings, and has a work of separation of 0.83 J/m² for this one", "Sr₂Si ends, before relaxing and in one cell of its face, in Sr, Sr at 1.1 Å, Si₂ at 1.9 Å, Sr at 2.7 Å", "InSe ends, before relaxing and in one cell of its face, in Se, In at 1.3 Å"], "other_endings": [], "bonding": "shortest distance across 3.10 Å (Se–Sr, the film's atom first); contacts within 1.17 times their covalent radii and 0.7 Å of both atoms' shortest: Se–Sr 9.2 per nm² at 3.10–3.50 Å", "structure": {"cell_A": [[-10.241, 0.0, 0.0], [-5.12, -9.56, 0.0], [0.0, 0.0, 61.44]], "symbols": "Sr Sr Si Si Sr Sr Sr Sr Si Si Sr Sr Sr Sr Si Si Sr Sr Sr Sr Si Si Sr Sr Sr Sr Si Si Sr Sr Sr Sr Si Si Sr Sr Sr Sr Si Si Sr Sr Sr Sr Si Si Sr Sr Sr Sr Si Si Sr Sr Sr Sr Si Si Sr Sr Sr Sr Si Si Sr Sr Sr Sr Si Si Sr Sr Se In In Se Se In In Se Se In In Se Se In In Se Se In In Se Se In In Se Se In In Se Se In In Se Se In In Se Se In In Se Se In In Se Se In In Se Se In In Se Se In In Se Se In In Se Se In In Se Se In In Se Se In In Se Se In In Se Se In In Se Se In In Se", "substrate_atoms": 72, "positions_from_the_learned_potential_A": [[-8.96, -1.88, 6.64], [-8.96, -5.81, 7.13], [-6.4, -3.73, 7.9], [-8.96, -8.61, 8.32], [-6.4, -0.6, 8.98], [-6.39, -6.46, 9.96], [-8.95, -3.12, 10.31], [-8.96, -8.83, 11.48], [-6.4, -0.98, 12.18], [-8.96, -5.76, 12.24], [-6.4, -4.04, 13.01], [-6.4, -7.88, 14.08], [-8.96, -1.68, 14.39], [-8.96, -5.52, 15.46], [-6.4, -3.8, 16.23], [-8.96, -8.58, 16.29], [-6.4, -0.74, 17.05], [-6.4, -6.46, 18.13], [-8.96, -3.1, 18.44], [-8.96, -8.82, 19.51], [-6.4, -0.98, 20.28], [-8.96, -5.76, 20.33], [-6.4, -4.04, 21.1], [-6.4, -7.88, 22.17], [-8.96, -1.68, 22.48], [-8.96, -5.52, 23.56], [-6.4, -3.8, 24.32], [-8.96, -8.58, 24.38], [-6.41, -0.72, 25.1], [-6.39, -6.32, 26.4], [-8.95, -3.1, 26.76], [-8.95, -8.94, 27.56], [-6.39, -0.99, 28.19], [-8.96, -5.82, 28.52], [-6.34, -3.7, 29.8], [-6.52, -7.7, 30.14], [-3.84, -1.88, 6.64], [-3.84, -5.81, 7.13], [-11.52, -3.73, 7.9], [-14.08, -8.61, 8.32], [-1.28, -0.6, 8.98], [-11.52, -6.46, 9.96], [-3.83, -3.12, 10.31], [-14.08, -8.83, 11.48], [-1.28, -0.98, 12.18], [-3.84, -5.76, 12.24], [-11.52, -4.04, 13.01], [-11.52, -7.88, 14.08], [-3.84, -1.68, 14.39], [-3.84, -5.52, 15.46], [-11.52, -3.8, 16.23], [-14.08, -8.58, 16.29], [-1.28, -0.74, 17.05], [-11.52, -6.46, 18.13], [-3.84, -3.1, 18.44], [-14.08, -8.82, 19.51], [-1.28, -0.98, 20.28], [-3.84, -5.76, 20.33], [-11.52, -4.04, 21.1], [-11.52, -7.88, 22.17], [-3.84, -1.68, 22.48], [-3.84, -5.52, 23.56], [-11.52, -3.8, 24.32], [-14.08, -8.58, 24.38], [-1.27, -0.73, 25.11], [-11.53, -6.32, 26.38], [-3.86, -3.09, 26.71], [-14.09, -8.93, 27.66], [-1.31, -0.99, 28.2], [-3.85, -5.79, 28.51], [-11.61, -3.7, 29.75], [-11.38, -7.72, 30.05], [-6.92, -1.42, 54.8], [-11.36, -8.74, 53.53], [-11.37, -8.75, 50.74], [-6.93, -1.43, 49.47], [-11.39, -8.76, 46.35], [-6.94, -1.45, 45.08], [-6.94, -1.44, 42.29], [-11.39, -8.76, 41.02], [-6.93, -1.43, 37.89], [-11.37, -8.75, 36.66], [-11.31, -8.89, 33.85], [-6.94, -1.5, 32.38], [-6.18, -5.52, 54.8], [-5.51, -3.28, 53.53], [-5.52, -3.29, 50.74], [-6.2, -5.53, 49.47], [-5.54, -3.3, 46.35], [-6.21, -5.54, 45.08], [-6.21, -5.54, 42.29], [-5.54, -3.3, 41.02], [-6.2, -5.52, 37.89], [-5.52, -3.28, 36.65], [-5.52, -3.26, 33.83], [-6.23, -5.58, 32.52], [-3.26, -2.79, 54.8], [-2.58, -0.55, 53.53], [-2.59, -0.55, 50.74], [-3.27, -2.8, 49.47], [-2.61, -0.57, 46.35], [-3.29, -2.81, 45.08], [-3.29, -2.81, 42.29], [-2.61, -0.57, 41.02], [-3.27, -2.79, 37.89], [-2.6, -0.55, 36.61], [-2.64, -0.64, 33.74], [-3.31, -2.87, 32.35], [-12.77, -6.89, 54.8], [-12.09, -4.64, 53.53], [-12.1, -4.65, 50.74], [-12.78, -6.89, 49.47], [-12.12, -4.67, 46.35], [-12.8, -6.91, 45.08], [-12.8, -6.91, 42.29], [-12.12, -4.67, 41.02], [-12.78, -6.89, 37.89], [-12.11, -4.64, 36.65], [-12.13, -4.6, 33.85], [-12.78, -6.95, 32.66], [-9.84, -4.16, 54.8], [-9.17, -1.91, 53.53], [-9.18, -1.92, 50.74], [-9.85, -4.16, 49.47], [-9.19, -1.93, 46.35], [-9.87, -4.18, 45.08], [-9.87, -4.18, 42.29], [-9.19, -1.93, 41.02], [-9.85, -4.16, 37.89], [-9.19, -1.91, 36.63], [-9.16, -1.96, 33.79], [-9.9, -4.18, 32.44], [-9.11, -8.25, 54.8], [-8.44, -6.01, 53.53], [-8.44, -6.02, 50.74], [-9.12, -8.26, 49.47], [-8.46, -6.03, 46.35], [-9.14, -8.28, 45.08], [-9.14, -8.27, 42.29], [-8.46, -6.03, 41.02], [-9.12, -8.25, 37.89], [-8.46, -6.02, 36.62], [-8.54, -6.09, 33.77], [-9.13, -8.31, 32.32], [-0.33, -0.06, 54.8], [-4.78, -7.38, 53.53], [-4.79, -7.38, 50.74], [-0.34, -0.06, 49.47], [-4.8, -7.4, 46.35], [-0.36, -0.08, 45.08], [-0.36, -0.08, 42.29], [-4.8, -7.4, 41.02], [-0.34, -0.06, 37.89], [-4.8, -7.38, 36.67], [-4.84, -7.49, 33.89], [-0.36, -0.1, 32.44]], "relaxed_positions_A": [[-8.96, -1.88, 6.64], [-8.96, -5.81, 7.13], [-6.4, -3.73, 7.9], [-8.96, -8.61, 8.32], [-6.4, -0.6, 8.98], [-6.39, -6.46, 9.96], [-8.95, -3.12, 10.31], [-8.96, -8.83, 11.48], [-6.4, -0.98, 12.18], [-8.96, -5.76, 12.24], [-6.4, -4.04, 13.01], [-6.4, -7.88, 14.08], [-8.96, -1.68, 14.39], [-8.96, -5.52, 15.46], [-6.4, -3.8, 16.23], [-8.96, -8.58, 16.29], [-6.4, -0.74, 17.05], [-6.4, -6.46, 18.13], [-8.96, -3.1, 18.44], [-8.96, -8.82, 19.51], [-6.4, -0.98, 20.28], [-8.96, -5.76, 20.33], [-6.4, -4.04, 21.1], [-6.4, -7.88, 22.17], [-8.96, -1.68, 22.48], [-8.96, -5.52, 23.56], [-6.4, -3.8, 24.32], [-8.96, -8.58, 24.38], [-6.41, -0.75, 25.09], [-6.4, -6.35, 26.35], [-8.97, -3.11, 26.77], [-8.95, -8.95, 27.54], [-6.39, -1.01, 28.2], [-8.98, -5.87, 28.58], [-6.32, -3.73, 29.78], [-6.53, -7.71, 30.09], [-3.84, -1.88, 6.64], [-3.84, -5.81, 7.13], [-11.52, -3.73, 7.9], [-14.08, -8.61, 8.32], [-1.28, -0.6, 8.98], [-11.52, -6.46, 9.96], [-3.83, -3.12, 10.31], [-14.08, -8.83, 11.48], [-1.28, -0.98, 12.18], [-3.84, -5.76, 12.24], [-11.52, -4.04, 13.01], [-11.52, -7.88, 14.08], [-3.84, -1.68, 14.39], [-3.84, -5.52, 15.46], [-11.52, -3.8, 16.23], [-14.08, -8.58, 16.29], [-1.28, -0.74, 17.05], [-11.52, -6.46, 18.13], [-3.84, -3.1, 18.44], [-14.08, -8.82, 19.51], [-1.28, -0.98, 20.28], [-3.84, -5.76, 20.33], [-11.52, -4.04, 21.1], [-11.52, -7.88, 22.17], [-3.84, -1.68, 22.48], [-3.84, -5.52, 23.56], [-11.52, -3.8, 24.32], [-14.08, -8.58, 24.38], [-1.27, -0.76, 25.09], [-11.54, -6.36, 26.33], [-3.86, -3.11, 26.7], [-14.1, -8.92, 27.62], [-1.29, -1.03, 28.2], [-3.86, -5.83, 28.57], [-11.65, -3.77, 29.73], [-11.38, -7.77, 30.01], [-6.85, -1.45, 54.76], [-11.3, -8.76, 53.49], [-11.31, -8.77, 50.69], [-6.87, -1.45, 49.43], [-11.33, -8.78, 46.3], [-6.88, -1.47, 45.03], [-6.88, -1.47, 42.24], [-11.33, -8.78, 40.98], [-6.87, -1.45, 37.84], [-11.31, -8.78, 36.6], [-11.36, -8.87, 33.82], [-6.94, -1.47, 32.35], [-6.12, -5.54, 54.76], [-5.45, -3.3, 53.49], [-5.46, -3.31, 50.69], [-6.13, -5.55, 49.43], [-5.47, -3.32, 46.3], [-6.15, -5.57, 45.03], [-6.15, -5.56, 42.24], [-5.47, -3.32, 40.98], [-6.14, -5.55, 37.84], [-5.46, -3.3, 36.6], [-5.57, -3.24, 33.8], [-6.23, -5.56, 32.54], [-3.2, -2.81, 54.76], [-2.52, -0.57, 53.49], [-2.53, -0.58, 50.69], [-3.21, -2.82, 49.43], [-2.55, -0.59, 46.3], [-3.23, -2.83, 45.03], [-3.23, -2.83, 42.24], [-2.55, -0.59, 40.98], [-3.21, -2.81, 37.84], [-2.54, -0.57, 36.55], [-2.69, -0.64, 33.73], [-3.32, -2.89, 32.37], [-12.71, -6.91, 54.76], [-12.03, -4.67, 53.49], [-12.04, -4.67, 50.69], [-12.72, -6.91, 49.43], [-12.06, -4.69, 46.3], [-12.74, -6.93, 45.03], [-12.74, -6.93, 42.24], [-12.06, -4.69, 40.98], [-12.72, -6.91, 37.84], [-12.05, -4.66, 36.6], [-12.14, -4.61, 33.83], [-12.8, -6.93, 32.64], [-9.78, -4.18, 54.76], [-9.11, -1.93, 53.49], [-9.11, -1.94, 50.69], [-9.79, -4.18, 49.43], [-9.13, -1.96, 46.3], [-9.81, -4.2, 45.03], [-9.81, -4.2, 42.24], [-9.13, -1.96, 40.98], [-9.79, -4.18, 37.84], [-9.13, -1.93, 36.57], [-9.17, -1.95, 33.76], [-9.89, -4.16, 32.44], [-9.05, -8.27, 54.76], [-8.37, -6.03, 53.49], [-8.38, -6.04, 50.69], [-9.06, -8.28, 49.43], [-8.4, -6.05, 46.3], [-9.08, -8.3, 45.03], [-9.08, -8.3, 42.24], [-8.4, -6.05, 40.98], [-9.06, -8.28, 37.84], [-8.4, -6.04, 36.58], [-8.56, -6.06, 33.76], [-9.13, -8.28, 32.36], [-0.27, -0.08, 54.76], [-4.72, -7.4, 53.49], [-4.73, -7.4, 50.69], [-0.28, -0.09, 49.43], [-4.74, -7.42, 46.3], [-0.3, -0.1, 45.03], [-0.3, -0.1, 42.24], [-4.74, -7.42, 40.98], [-0.28, -0.08, 37.84], [-4.74, -7.4, 36.62], [-4.86, -7.49, 33.86], [-0.38, -0.1, 32.46]], "largest_force_eV_per_A": 0.026}, "notes_on_the_results": {"warnings": ["The slab of Sr₂Si carries a field, by which its levels are put 0.14 eV higher at the interface than in its middle. The values are less sure for that.", "In r²SCAN's narrower gaps the two crystals' bands overlap, so charge that passes between them may make the offsets too small."]}, "run_times": ["structure search with the learned potential PET-MAD and D3 (156 atoms): 168 s on 16 vCPUs (AMD EPYC).", "r²SCAN+rVV10 potentials and edges of a bulk crystal in our DFT code, 2 runs (8 to 12 atoms): 6 to 8 s each on 16 vCPUs (AMD EPYC, Intel Xeon).", "HSE06 band edges of a bulk crystal in our DFT code, 2 runs (8 to 12 atoms): 10 to 14 s each on 16 vCPUs (AMD EPYC, Intel Xeon).", "r²SCAN+rVV10 relaxation of a slab in our DFT code, 3 runs (72 to 156 atoms): 50 to 687 s each on 16 vCPUs (AMD EPYC).", "r²SCAN+rVV10 single point of a slab in our DFT code, 3 runs (72 to 156 atoms): 71 to 500 s each on 16 vCPUs (AMD EPYC)."]}